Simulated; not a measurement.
{"formula": "LaPtAl4Ge2", "space_group": "R-3m", "property": "orbital make-up of the electronic states", "method": {"name": "r²SCAN, with Löwdin's projections of the states", "program": "our DFT code", "known_error": "In our tests on 61 crystals, our DFT code and VASP agreed within 0.05 eV on a centre and 1 point on a share nine times in ten, but another choice of orbitals often changes a share by 10 to 60% of itself, and typically moves a centre by 0.1 eV, or by 0.3 for an early metal's d and 0.7 for a metal's p."}, "notes": ["Our DFT code projects the states on free atoms' orbitals, made orthogonal by Löwdin's method, and our own script averages over energy, so counts and shares are approximate.", "A shell's centre is the mean energy of the middle 80% of its filled states, over all its element's atoms, and its marks are the means around their 10% and 90% points. Its count includes its share of the bonds, so a formally empty shell has one too.", "Energies are from the Fermi level, and states are counted down to −12 eV, or −17 for La 5d, Al 3p, Ge 4s and Ge 4p. A shell may have gaps between its marks, so its centre is a mean and needn't be a level. Weight in a distant band can pull a mark far out, and the centre too.", "Densities of states are of both spins, and are converged to about 5%, except beside narrow peaks and in dips. Those at the Fermi level are averaged over about 0.1 eV, so beside a steep edge they take in its tail.", "The rest of the states lies in shells that aren't named, such as most elements' outer s, or in no orbital, as between the atoms. Most metals' empty p shells aren't projected on, so their neighbours' counts and shares take in part of that weight.", "The d shell of La is wide enough to take in part of the neighbours' states, so its weight in the filled states and at the Fermi level can be too high.", "The f shell of La is empty in the free atom, so its count is mixed in from other states, and its weight in the filled states and at the Fermi level depends much on the projection.", "These states are calculated without spin–orbit coupling, which would split Pt 5d."], "values": {"filled_shells": {"La 5d": {"electrons_per_atom": 2.0, "centre_eV": -2.69, "lower_mark_eV": -7.7, "upper_mark_eV": -0.7}, "La 4f": {"electrons_per_atom": 0.2, "centre_eV": -1.66, "lower_mark_eV": -4.9, "upper_mark_eV": -0.4}, "Pt 5d": {"electrons_per_atom": 9.0, "centre_eV": -4.69, "lower_mark_eV": -6.0, "upper_mark_eV": -2.9}, "Al 3p": {"electrons_per_atom": 2.0, "centre_eV": -4.05, "lower_mark_eV": -9.0, "upper_mark_eV": -0.9}, "Ge 4s": {"electrons_per_atom": 1.3, "centre_eV": -8.73, "lower_mark_eV": -10.3, "upper_mark_eV": -4.7}, "Ge 4p": {"electrons_per_atom": 3.1, "centre_eV": -2.75, "lower_mark_eV": -5.7, "upper_mark_eV": -1.0}}, "states_at_the_fermi_level_per_eV_per_atom": 0.18, "mean_states_per_eV_per_atom_in_ranges_from_the_fermi_level": {"−1.5 to 0 eV": 0.32, "−0.3 to 0 eV": 0.18, "0 to 0.3 eV": 0.2, "0 to 1.5 eV": 0.31}, "shares_at_the_fermi_level_percent": {"Al 3p": 39, "Ge 4p": 20, "La 5d": 18, "Pt 5d": 6, "La 4f": 3, "Ge 4s": 1, "the rest": 14}, "states_at_the_fermi_level_per_eV_per_atom_of_its_element": {"La 5d": 0.26, "La 4f": 0.049, "Pt 5d": 0.084, "Al 3p": 0.14, "Ge 4s": 0.006, "Ge 4p": 0.15}}, "structure": {"cell": {"a": 4.201, "c": 32.155}, "sites": [["La", "3a", 0, 0, 0], ["Pt", "3b", 0, 0, 0.5], ["Al", "6c", 0, 0, 0.19], ["Al", "6c", 0, 0, 0.4217], ["Ge", "6c", 0, 0, 0.2738]], "relaxed_in": "r²SCAN", "starting_structure": "a guess, made by putting other elements into another crystal's structure, and relaxing or resizing it with learned potentials"}, "ground_state": {"method": "r²SCAN", "program": "our DFT code", "energy_above_hull_meV_per_atom": 0, "magnetic_order": "none"}, "notes_on_the_results": {"notes": ["Within 1.5 eV of the Fermi level the density of states, per eV and atom and averaged over about 0.1 eV, is highest (0.69) at the upper end of that range. Within 1.5 eV of the Fermi level it is lowest (0.17) at −0.05 eV."]}, "run_times": {"this_property": ["Our DFT code, r²SCAN single point with density of states (8 atoms, 10×10×10 k-mesh, 18×18×18 k-mesh for the density of states): 27 s on 16 vCPUs (AMD EPYC)."]}}